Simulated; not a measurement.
{"property": "structure and energy of a dislocation's core", "host": "Ge", "host_structure": "diamond-cubic", "dislocation": "30° Shockley partial", "burgers_vector": "1/6⟨112⟩, 2.32 Å long", "line": "⟨110⟩", "glide_plane": "{111}", "form": "glide set, with its core atoms paired along the line", "series": "The 30° Shockley partial by host and by form, and the dislocations of Ge.", "cell": "A periodic cell of 288 atoms, 8.0 Å long along the line, has two straight dislocations of opposite sign, joined by a ribbon of intrinsic stacking fault. Each lies 19 Å from the nearest other, and the cell was strained to cancel its mean stress, except along the line.", "method": "Plane-wave PAW DFT, at 0 K, with no vibrations or spin–orbit coupling. Every run has a cutoff of 330 eV (the middle of its fade, and below the program's default for many elements), with the DFT code's larger frozen core for Ge, and Gaussian smearing of 0.01 eV. r²SCAN relaxed the structures, at its own lattice. The values in HSE06 and a dielectric-dependent r²SCAN hybrid (5.6% exact exchange, which is 1/ε∞ in r²SCAN) are single points on those. Each supercell's energy follows the DFT code's search for lower electronic states, magnetic ones included. Forces are under 0.005 eV/Å on a 1×1×2 k-mesh that is shifted by a quarter step. The final energies and bands are on Γ-centred meshes, of 1×1×6 in r²SCAN, and 1×1×4 in HSE06 and the dielectric-dependent r²SCAN hybrid.", "search": "Classical potentials, fitted to other crystals of this sort or to this one, relaxed 693 starts from elasticity, some after heating. DFT relaxed 3 of their low or well-known forms. The learned potential PET-MAD then relaxed 320 random leaps from the lowest, and DFT relaxed 1 of its other forms. Only neutral cells of this period were tried.", "definition": "Energies are for each Å of one dislocation, as the mean of the two. The excess is over the same atoms in the perfect crystal, and depends on this cell. The core's energy is that less the array's anisotropic elastic energy and the fault's, such that a lone dipole of width d along x has 2 E_core + 2 K ln(d/b) + γd. So it depends on the choice of b as the core's radius. The excess volume is the cell's over the crystal's for the same atoms, at the crystal's length along the line. Forms are compared by the core's energy, with r²SCAN's elastic and fault energies in every method.", "known_errors": "This kind of calculation missed its check against measurements. Only 4 of 11 HSE06 level depths were within a factor of 1.5 (median error 61%), and those of partials in CdTe, ZnSe and GaN, which charge each other in these cells, were 680–850% too deep. r²SCAN matched 9 of 11 imaged forms, no better than guessing, missing AlN's edge and GaN's mixed core. Two spacings in CdTe were 1% and 11% too wide. Energies and bond lengths are unchecked. For the lowest forms of 12 partials and Lomer dislocations, a cell with 1.8 times the atoms changed the core's energy by 0.005 eV/Å (2%) on average, and the array's HSE06 gap by 0.05 eV (5%). Split and metallic cores can change several times as much. In 19 random cases, twice as many leaps from another seed found a lower form twice, by up to 0.015 eV/Å (4%), and once missed the first search's, by 0.07 eV/Å (12%). In 58 tests of r²SCAN, PBEsol and RPBE on small cells, these settings gave forces within 0.5% of those at 600 eV with the default cores.", "excess_energy_eV_per_ang": {"r²SCAN": 0.386, "HSE06": 0.382, "dielectric-dependent r²SCAN hybrid": 0.396}, "agreement": "They span 0.014 eV/Å, or 4% of their mean size.", "in_r²SCAN": {"core_energy_eV_per_ang": 0.079, "elastic_energy_eV_per_ang": 0.261, "prefactor_K_eV_per_ang": 0.15, "fault_energy_mJ_per_m2": 76, "excess_volume_ang3_per_ang": 1.9, "crystal": {"lattice_ang": {"a": 5.678}, "stiffness_GPa": {"C11": 126, "C12": 44, "C44": 67}}}, "forms": {"energy_over_r²SCAN's_lowest_form_eV_per_ang": {"glide set, with its core atoms paired along the line": {"r²SCAN": 0.0, "HSE06": 0.0, "dielectric-dependent r²SCAN hybrid": 0.0}, "another bonding, which relaxed from the start 'shuffle set, without the glide set's core column'": {"r²SCAN": 0.339, "HSE06": 0.38, "dielectric-dependent r²SCAN hybrid": 0.359}}, "agreement": "No method puts another form more than 0.005 eV/Å below r²SCAN's lowest.", "caution": "Some of these results are doubtful; see the notes after them.", "starts_that_gave_no_form_of_their_own": {"glide set, unreconstructed": "It became like the form: glide set, with its core atoms paired along the line."}, "notes_on_the_results": {"caution": ["The forms' two cores ended from 19 to 23 Å apart along x. The elastic term makes up for that only roughly: one 60° core of Si differed by 0.06 eV/Å (18%) between 17 and 21 Å."]}}, "Kohn_Sham_levels": {"about": "In eV above the perfect crystal's valence edge, as the potential at the atoms farthest from the cores places it, and at the mesh's k-points. Each lowest_empty_level includes any fall that r²SCAN finds on a mesh with 3×3 points across the line, which catches valleys away from Γ. They include the shifts from the array's strain and its fault. Where has_gap is false, bands overlap or are partly filled. bands has up to four filled and four empty ones that reach into the gap (in a magnetic cell each is one spin's), each as its lowest and highest level, its filling, and at its end nearest mid-gap its shares within 2.3 bonds of each core (where an even spread gives 0.11).", "r²SCAN": {"crystal's_gap": 0.34, "highest_filled_level": 0.09, "lowest_empty_level": 0.22, "has_gap": true}, "HSE06": {"crystal's_gap": 0.77, "highest_filled_level": 0.11, "lowest_empty_level": 0.61, "has_gap": true, "bands": [[-0.38, 0.11, 1.0, 0.12, 0.12], [0.61, 1.19, 0.0, 0.16, 0.16]]}, "dielectric-dependent r²SCAN hybrid": {"crystal's_gap": 0.59, "highest_filled_level": 0.1, "lowest_empty_level": 0.45, "has_gap": true}}, "structure_in_r²SCAN": {"about": "z is along the line, and y normal to {111}. The atoms nearest to a core are given as element, x, y and z in Å from its middle, and Löwdin charge in e (less the cell's mean). Atoms count as bonded within 1.2 times the crystal's bond.", "cell_ang": [[21.47, -19.71, 0.98], [20.37, 19.71, -0.84], [0.0, 0.0, 8.03]], "one of the two cores": {"period_ang": 8.03, "in_8.03_ang_of_line": {"rings_of_3_4_5_or_7_atoms": {"5": 3}, "atoms_without_their_four_usual_neighbours": {}}, "shortest_and_longest_bonds_ang": {"Ge–Ge": [2.41, 2.57]}, "least_and_greatest_bond_angle_deg": [90, 126], "least_and_greatest_Voronoi_volume_percent_over_the_crystal's": [-4.8, 8.5], "atoms": ["Ge 0.07 0.97 2.22 -0.01", "Ge 0.14 0.96 4.79 -0.01", "Ge -1.91 -0.04 5.79 -0.01", "Ge -2.08 -0.07 1.88 -0.01", "Ge 2.09 -0.06 1.21 -0.01", "Ge 2.28 -0.10 5.12 -0.01", "Ge -1.74 -2.48 6.26 0.00", "Ge -1.77 -2.49 2.26 0.00", "Ge 1.87 -2.51 0.74 0.00", "Ge 1.90 -2.53 4.74 0.00", "Ge -3.10 0.77 7.81 0.02", "Ge -0.50 -3.27 0.33 0.00", "Ge -0.49 -3.28 4.34 0.00", "Ge 0.12 3.32 5.46 -0.01", "Ge 0.09 3.33 1.58 -0.01", "Ge -3.27 0.75 3.86 0.00", "Ge 3.27 0.77 7.22 0.01", "Ge 3.47 0.73 3.14 0.00", "Ge -1.02 4.03 7.55 0.01", "Ge -1.07 4.21 3.55 0.00", "Ge 3.05 -3.36 6.77 0.01", "Ge 3.07 -3.37 2.73 0.01", "Ge -3.30 3.22 3.73 -0.01", "Ge -3.30 3.22 7.74 0.00"]}}, "run_times": ["r²SCAN relaxations of a clean dipole's atoms and cell, in the DFT code, 3 runs (284 to 288 atoms): 365 to 719 s each on 16 vCPUs (AMD EPYC).", "r²SCAN band edges of a clean dipole, in the DFT code, 2 runs (288 atoms): 32 to 51 s each on 16 vCPUs (AMD EPYC).", "r²SCAN band edges of a clean dipole, in the DFT code (288 atoms): 20 s on one H100.", "r²SCAN single point of a clean dipole, with a search for lower electronic states, in the DFT code (288 atoms): 278 s on 16 vCPUs (AMD EPYC).", "HSE06 single point of a clean dipole, with a search for lower electronic states, in the DFT code (288 atoms): 29 s on one H200.", "dielectric-dependent r²SCAN hybrid single point of a clean dipole, with a search for lower electronic states, in the DFT code (288 atoms): 34 s on one H200.", "r²SCAN relaxations of the stacking fault alone, in the DFT code (12 atoms): 42 s on 8 vCPUs (AMD EPYC).", "a search for other forms of the cores, with the learned potential PET-MAD, 2 runs (284 to 288 atoms): 335 to 421 s each on 16 vCPUs (AMD EPYC, Intel Xeon).", "r²SCAN single point of the perfect supercell, with a search for lower electronic states, in the DFT code (288 atoms): 203 s on 16 vCPUs (AMD EPYC).", "HSE06 single point of the perfect supercell, with a search for lower electronic states, in the DFT code (288 atoms): 20 s on one H100.", "dielectric-dependent r²SCAN hybrid single point of the perfect supercell, with a search for lower electronic states, in the DFT code (288 atoms): 26 s on one H100."]}